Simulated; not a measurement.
{"material": "Pnma CoB(210) on F-43m BN(100)", "family": "metals on semiconductors and insulators", "design": {"substrate": "BN F-43m", "film": "CoB", "fit": 1}, "method": "One abrupt interface between two stoichiometric slabs in vacuum, at 0 K, with the film strained to the substrate. Indices are on the axes of each space group's standard setting. Each crystal was relaxed beforehand in r²SCAN+rVV10 in VASP. The learned potential PET-MAD ranked its faces and endings, and with D3 chose the arrangement, and but for magnetic metals and some other magnets set the film's thinning and inner displacements and each slab's far face, which DFT holds as they are. r²SCAN+rVV10 in our DFT code (PAW, 480 eV, dipole correction) relaxed up to 6 Å on each side of the interface, and the same atoms of each slab alone, for up to three pairs of endings. The values are those of the pair with the highest work of separation less the cost of its two cuts, which is the potential's less what the bare slabs gain in DFT. Band edges are those of the unstrained bulk crystals in HSE06, plus any spin–orbit shift from r²SCAN in VASP, lined up by the atoms' potentials in each slab's middle, and followed to the interface along any field there.", "check_against_measurements": {"summary": "The barriers were compared with published measurements on 249 pairs, whatever face was measured and with a pair's two barriers related by its measured gap, and were 0.45 eV off for electrons and 0.53 for holes (root mean square), with the largest misses on wide gaps. Their differences between two substrates under one metal beat predicting none, though for electrons only narrowly without the gaps of over 5 eV, but those between two metals on one substrate didn't: they were 0.44 eV off against 0.38, though 70% of those measured at 0.2 eV or more had the right sign. The works were compared with those of 62 pairs, mostly from liquid drops on ceramics or glass and then raised by 28% (the median by which the solid metals' calculated surface energies exceed their liquids' measured surface tensions), and were 0.76 J/m² too high on average, most of all on nitrides, SiC and diamond, and their differences were worse than predicting none (1.04 against 0.54 J/m²). The dipole is unchecked. Where two metals' barriers were calculated to differ by 0.65 eV or more, the measured difference was typically a third of that, so a ranking of metals is the calculation's, and may not hold in real contacts. The 25 electron barriers that were calculated at 0.6 eV or less, with 1.5 eV or more for holes, were 0.5 eV too low on average. About a fifth of the library was added after this comparison: most of its magnets, ordered alloys and semimetals, every crystal of over 24 atoms, and those with Pr, Nd or a noble gas. Eleven electron barriers with those metals, seven of them Cr's, were then 0.77 eV off, or 0.43 without Cr on BN, which was 2.2 eV too low. Three more were stopped unfinished.", "properties": {"electron barrier": {"bar": "missed, with an error in a change of substrate of 0.63 eV, against a bar of 0.40 and 1.31 for predicting no change", "least_change_taken_as_resolved": "0.65 eV"}, "hole barrier": {"bar": "missed, with an error in a change of substrate of 0.80 eV, against a bar of 0.40 and 1.71 for predicting no change", "least_change_taken_as_resolved": "0.8 eV"}}, "failed": {"a barrier's change between two metals on one substrate": "an error of 0.44 eV, against a bar of 0.40 and 0.38 for predicting no change", "work of separation": "an error in a change of 1.04 J/m², against a bar of 0.45 and 0.54 for predicting no change"}}, "known_limit": "Against measurements of liquid metals on crystals with a gap, this method's works of separation did worse than predicting no change. They are those of ideal, clean faces, and can be many times the measured ones, above all on diamond, SiC and nitrides. Our DFT code often warns that a k-mesh, which is shifted off Γ, lacks the crystal's symmetry. For 107 bulk crystals with that warning, the HSE06 gaps were within 0.1 eV of VASP's. Its effect on the slabs is untested.", "warnings": ["Nothing tests how far the two crystals would react in time, or whether this interface could be grown. Other faces, endings or oxygen contents can give very different values."], "caution": "Some of these results are doubtful; see the notes after them.", "substrate": {"formula": "BN", "space_group": "F-43m", "lattice_lengths_A": [3.611, 3.611, 3.611], "face": "(100)", "cells_in_the_ending": 2, "outer_planes_before_relaxing": "B, N₂ at 0.9 Å, B₂ at 1.8 Å, N₂ at 2.7 Å", "on_the_relaxed_bare_face": "each element's outermost atom lies at a depth of 0.0 Å for B and 0.4 Å for N", "hse06_gap_eV": 5.79, "r2scan_rvv10_gap_without_spin_orbit_coupling_eV": 4.96, "spin_orbit_coupling_included": false, "bare_ionisation_energy_eV": 6.31, "bare_electron_affinity_eV": 0.52}, "film": {"formula": "CoB", "space_group": "Pnma", "lattice_lengths_A": [5.106, 3.041, 3.88], "face": "(210)", "cells_in_the_ending": 1, "outer_planes_before_relaxing": "Co₂B₂, Co₂B₂ at 0.6 Å, Co₂B₂ at 2.0 Å, Co₂B₂ at 2.6 Å", "on_the_relaxed_bare_face": "each element's outermost atom lies at a depth of 0.0 Å for B and 0.2 Å for Co", "note": "The lattice lengths are the unstrained crystal's, and the bare levels the strained film's.", "bare_work_function_eV": 5.38}, "fit": "2 cells of CoB(210) on 10 of BN(100), with [001] along [02-1], in 65.2 Å² and 256 atoms; the film is strained by +4.0% and +1.7% in the plane and −1.7% along its normal", "values": {"electron_barrier_eV": 3.88, "hole_barrier_eV": 1.92, "work_of_separation_J_per_m2": 3.0, "shortest_distance_across_A": 1.52, "interface_dipole_eV": 0.99}, "standard_errors": {}, "definitions": {"electron_barrier_eV": "The substrate's conduction edge less the Fermi level.", "hole_barrier_eV": "The Fermi level less the substrate's valence edge.", "work_of_separation_J_per_m2": "The energy to part the interface into two relaxed slabs, with the film still strained.", "shortest_distance_across_A": "The shortest distance between an atom of the substrate and one of the film.", "interface_dipole_eV": "How far joining raises the film's levels against the substrate's, from where a common vacuum level puts them."}, "search": ["the learned potential PET-MAD, with D3's dispersion, relaxed 32 placings of 2 pairs of endings, and has a work of separation of 3.30 J/m² for this one", "BN(100) is made neutral by a partly filled outer plane, and ends, before relaxing and in 2 cells of its face, in B, N₂ at 0.9 Å, B₂ at 1.8 Å, N₂ at 2.7 Å", "CoB ends, before relaxing and in one cell of its face, in Co₂B₂, Co₂B₂ at 0.6 Å, Co₂B₂ at 2.0 Å, Co₂B₂ at 2.6 Å"], "other_endings": ["in the same DFT with BN ending in N, B₂ at 0.9 Å, N₂ at 1.8 Å, B₂ at 2.7 Å, which ranks 0.19 J/m² behind: electron barrier 2.69 eV, hole barrier 3.10 eV, dipole −1.67 eV and work of separation 2.83 J/m², with a bare ionisation energy of 10.15 eV for BN and B–N nearest across (its joined cell's furthest atom, of Co, moved 0.55 Å; less sure, for states deep in a bare slab's gap)"], "bonding": "shortest distance across 1.52 Å (B–N, the film's atom first); contacts within 1.17 times their covalent radii and 0.7 Å of both atoms' shortest: B–N 4.6 per nm² at 1.52–1.55 Å, B–B 4.6 per nm² at 1.76–1.84 Å, Co–B 13.8 per nm² at 1.94–2.45 Å, Co–N 7.7 per nm² at 1.96–2.18 Å", "structure": {"cell_A": [[-2.553, 7.659, 0.0], [-7.659, -2.553, 0.0], [0.0, 0.0, 38.4]], "symbols": "B N N B B N N B B N N B B N N B B N N B B N N B B N N B B N N B B N N B B N N B B N N B B N N B B N N B B N N B B N N B B N N B B N N B B N N B B N N B B N N B B N N B B N N B B N N B B N N B B N N B B N N B B N N B B N N B B N N B B N N B B N N B B N N B B N N B B N N B B N N B B N N B B N N B B N N B B N N B B N N B B B Co Co Co Co B B B B Co Co Co Co B B B B Co Co Co Co B B B B Co Co Co Co B B B B Co Co Co Co B B B B Co Co Co Co B B B B Co Co Co Co B B B B Co Co Co Co B B B B Co Co Co Co B B B B Co Co Co Co B B B B Co Co Co Co B B B B Co Co Co Co B B", "substrate_atoms": 160, "positions_from_the_learned_potential_A": [[-5.11, 0.0, 6.65], [-5.11, 3.84, 7.03], [-5.11, 1.27, 7.03], [-6.38, 3.83, 7.93], [-6.38, 1.28, 7.93], [-6.37, 2.55, 8.84], [-3.84, 2.55, 8.84], [-5.11, 0.0, 9.75], [-5.11, 2.55, 9.75], [-5.11, 3.83, 10.64], [-5.11, 1.28, 10.64], [-6.38, 3.83, 11.54], [-6.38, 1.28, 11.54], [-6.38, 2.55, 12.44], [-3.83, 2.55, 12.44], [-5.11, 0.0, 13.35], [-5.11, 2.55, 13.35], [-5.11, 3.83, 14.25], [-5.11, 1.28, 14.25], [-3.83, 1.28, 15.15], [-6.38, 1.28, 15.15], [-6.38, 2.55, 16.05], [-3.83, 2.55, 16.05], [-5.1, -0.0, 16.95], [-5.11, 2.56, 16.94], [-5.11, 3.83, 17.83], [-5.1, 1.27, 17.83], [-3.81, 1.28, 18.71], [-6.39, 1.31, 18.74], [-6.3, 2.53, 19.65], [-3.81, 2.55, 19.59], [-5.05, 2.47, 20.37], [-7.66, 2.55, 6.65], [-5.11, -1.27, 7.03], [-7.66, 3.82, 7.03], [-6.38, -1.28, 7.93], [-8.93, 3.83, 7.93], [-8.92, 5.11, 8.84], [-6.4, 5.11, 8.84], [-7.66, 2.55, 9.75], [-7.66, 5.11, 9.75], [-5.11, -1.28, 10.64], [-7.66, 3.83, 10.64], [-6.38, -1.28, 11.54], [-8.94, 3.83, 11.54], [-8.94, 5.11, 12.44], [-6.38, 5.11, 12.44], [-7.66, 2.55, 13.35], [-7.66, 5.11, 13.35], [-5.11, -1.28, 14.25], [-7.66, 3.83, 14.25], [-6.38, 3.83, 15.15], [-8.94, 3.83, 15.15], [-8.94, 5.11, 16.05], [-6.38, 5.11, 16.05], [-7.66, 2.56, 16.96], [-7.66, 5.1, 16.96], [-5.1, -1.28, 17.84], [-7.67, 3.82, 17.88], [-6.38, 3.84, 18.81], [-8.95, 3.82, 18.81], [-8.9, 5.12, 19.69], [-6.4, 5.11, 19.65], [-7.58, 5.24, 20.46], [-0.0, 0.0, 6.65], [-7.66, 1.29, 7.03], [-7.66, -1.28, 7.03], [-1.28, 3.83, 7.93], [-1.28, 1.28, 7.93], [-1.26, 2.55, 8.84], [-6.4, -0.0, 8.84], [-10.21, 5.11, 9.75], [-7.66, 0.0, 9.75], [-7.66, 1.28, 10.64], [-7.66, -1.28, 10.64], [-1.28, 3.83, 11.54], [-1.28, 1.28, 11.54], [-1.28, 2.55, 12.44], [-6.38, 0.0, 12.44], [-7.66, -2.55, 13.35], [-7.66, 0.0, 13.35], [-7.66, 1.28, 14.25], [-7.66, -1.28, 14.25], [-6.38, -1.28, 15.15], [-1.28, 1.28, 15.15], [-1.28, 2.55, 16.05], [-6.38, 0.0, 16.05], [-10.21, 5.09, 16.95], [-7.66, 0.01, 16.96], [-7.66, 1.29, 17.86], [-7.65, -1.29, 17.85], [-6.37, -1.27, 18.72], [-1.26, 1.26, 18.76], [-1.22, 2.55, 19.61], [-6.36, 0.02, 19.62], [-7.64, -0.04, 20.4], [-2.56, 2.55, 6.65], [-2.55, 6.39, 7.03], [-2.55, 3.82, 7.03], [-3.83, 6.38, 7.93], [-3.83, 3.83, 7.93], [-3.82, 5.11, 8.84], [-8.95, 2.55, 8.84], [-2.55, 2.55, 9.75], [-2.55, 5.11, 9.75], [-2.55, 6.38, 10.64], [-2.55, 3.83, 10.64], [-3.83, 6.38, 11.54], [-3.83, 3.83, 11.54], [-3.83, 5.11, 12.44], [-8.94, 2.55, 12.44], [-2.55, 2.55, 13.35], [-2.55, 5.11, 13.35], [-2.55, 6.38, 14.25], [-2.55, 3.83, 14.25], [-1.28, 3.83, 15.15], [-3.83, 3.83, 15.15], [-3.83, 5.11, 16.05], [-8.94, 2.55, 16.05], [-2.54, 2.56, 16.95], [-2.55, 5.11, 16.96], [-2.56, 6.4, 17.85], [-2.54, 3.82, 17.84], [-8.94, 1.3, 18.79], [-3.84, 3.85, 18.73], [-3.84, 5.1, 19.54], [-9.05, 2.57, 19.69], [-2.69, 5.13, 20.34], [-5.11, 5.11, 6.65], [-2.55, 1.29, 7.03], [-5.11, 6.38, 7.03], [-3.83, 1.28, 7.93], [-3.83, -1.28, 7.93], [-3.82, -0.0, 8.84], [-1.29, -0.0, 8.84], [-5.11, 5.11, 9.75], [-2.55, 0.0, 9.75], [-2.55, 1.28, 10.64], [-5.11, 6.38, 10.64], [-3.83, 1.28, 11.54], [-3.83, -1.28, 11.54], [-3.83, 0.0, 12.44], [-1.28, 0.0, 12.44], [-5.11, 5.11, 13.35], [-2.55, 0.0, 13.35], [-2.55, 1.28, 14.25], [-5.11, 6.38, 14.25], [-3.83, 6.38, 15.15], [-3.83, -1.28, 15.15], [-3.83, 0.0, 16.05], [-1.28, 0.0, 16.05], [-5.11, 5.1, 16.94], [-2.55, -0.01, 16.94], [-2.54, 1.27, 17.84], [-5.12, 6.38, 17.82], [-3.87, 6.36, 18.74], [-6.35, 6.35, 18.76], [-3.83, -0.0, 19.66], [-1.37, -0.04, 19.64], [-2.56, 0.18, 20.46], [-4.26, 5.46, 31.75], [-7.8, 3.31, 31.75], [-5.83, 3.98, 31.54], [-2.29, 6.11, 31.54], [-1.93, -0.11, 31.25], [-8.01, 5.34, 31.24], [-5.95, 6.01, 31.31], [-7.55, -1.97, 31.31], [-6.49, 4.8, 29.91], [-2.32, 5.05, 29.91], [-7.99, 3.22, 29.74], [-4.47, 5.43, 29.74], [-4.08, -0.85, 29.34], [-2.5, 7.2, 29.34], [-8.13, 5.28, 29.23], [-2.07, -0.14, 29.23], [-8.7, 4.05, 27.99], [-4.54, 4.33, 27.99], [-2.52, 5.04, 27.86], [-6.66, 4.7, 27.86], [-6.31, -1.58, 27.45], [-4.72, 6.44, 27.45], [-2.67, 7.09, 27.29], [-4.27, -0.87, 27.29], [-3.28, 5.84, 26.08], [-6.78, 3.59, 26.08], [-4.74, 4.3, 25.93], [-8.88, 3.94, 25.92], [-0.89, 0.23, 25.52], [-6.93, 5.67, 25.53], [-4.89, 6.35, 25.34], [-6.5, -1.64, 25.37], [-5.46, 5.15, 24.11], [-9.0, 2.88, 24.1], [-6.95, 3.55, 24.01], [-3.44, 5.8, 23.91], [-3.12, -0.49, 23.59], [-9.2, 4.91, 23.58], [-7.07, 5.57, 23.49], [-1.1, 0.18, 23.4], [-7.67, 4.33, 22.2], [-3.48, 4.58, 22.15], [-9.15, 2.63, 21.92], [-5.61, 4.93, 22.09], [-5.42, -1.3, 21.99], [-3.59, 6.91, 21.6], [-7.08, -2.33, 20.99], [-5.09, -0.05, 20.5], [-2.99, 1.63, 31.75], [-6.52, -0.52, 31.75], [-4.55, 0.15, 31.54], [-1.01, 2.28, 31.54], [-3.21, 3.72, 31.25], [-6.73, 1.51, 31.24], [-4.68, 2.18, 31.31], [-8.82, 1.86, 31.31], [-5.21, 0.97, 29.91], [-1.04, 1.22, 29.91], [-6.71, -0.61, 29.74], [-3.19, 1.6, 29.74], [-5.35, 2.98, 29.34], [-1.23, 3.37, 29.34], [-6.86, 1.45, 29.23], [-3.35, 3.69, 29.23], [-7.43, 0.22, 27.99], [-3.27, 0.5, 27.99], [-1.24, 1.21, 27.86], [-5.39, 0.87, 27.86], [-7.59, 2.25, 27.45], [-3.45, 2.61, 27.45], [-1.39, 3.26, 27.29], [-5.55, 2.96, 27.29], [-2.0, 2.01, 26.08], [-5.5, -0.24, 26.08], [-3.47, 0.47, 25.93], [-7.61, 0.11, 25.92], [-2.17, 4.07, 25.48], [-5.68, 1.88, 25.54], [-3.6, 2.49, 25.39], [-7.81, 2.26, 25.39], [-4.2, 1.29, 24.18], [-7.73, -1.01, 24.19], [-5.67, -0.24, 24.1], [-2.17, 1.94, 23.92], [-4.28, 3.38, 23.72], [-7.88, 1.13, 23.7], [-5.85, 1.84, 23.5], [-2.29, 4.02, 23.42], [-6.4, 0.53, 22.34], [-2.35, 0.76, 22.14], [-7.89, -0.93, 22.15], [-4.53, 1.24, 22.13], [-6.65, 2.56, 21.7], [-2.53, 2.51, 21.09], [-8.04, 1.0, 21.77], [-4.61, 3.23, 21.86]], "relaxed_positions_A": [[-5.11, 0.0, 6.65], [-5.11, 3.84, 7.03], [-5.11, 1.27, 7.03], [-6.38, 3.83, 7.93], [-6.38, 1.28, 7.93], [-6.37, 2.55, 8.84], [-3.84, 2.55, 8.84], [-5.11, 0.0, 9.75], [-5.11, 2.55, 9.75], [-5.11, 3.83, 10.64], [-5.11, 1.28, 10.64], [-6.38, 3.83, 11.54], [-6.38, 1.28, 11.54], [-6.38, 2.55, 12.44], [-3.83, 2.55, 12.44], [-5.11, 0.0, 13.35], [-5.11, 2.55, 13.35], [-5.11, 3.83, 14.25], [-5.11, 1.28, 14.25], [-3.83, 1.28, 15.15], [-6.38, 1.28, 15.15], [-6.38, 2.55, 16.05], [-3.83, 2.55, 16.05], [-5.1, -0.0, 16.95], [-5.11, 2.56, 16.95], [-5.12, 3.83, 17.84], [-5.1, 1.28, 17.85], [-3.81, 1.29, 18.73], [-6.39, 1.3, 18.75], [-6.31, 2.54, 19.67], [-3.82, 2.56, 19.62], [-5.05, 2.48, 20.37], [-7.66, 2.55, 6.65], [-5.11, -1.27, 7.03], [-7.66, 3.82, 7.03], [-6.38, -1.28, 7.93], [-8.93, 3.83, 7.93], [-8.92, 5.11, 8.84], [-6.4, 5.11, 8.84], [-7.66, 2.55, 9.75], [-7.66, 5.11, 9.75], [-5.11, -1.28, 10.64], [-7.66, 3.83, 10.64], [-6.38, -1.28, 11.54], [-8.94, 3.83, 11.54], [-8.94, 5.11, 12.44], [-6.38, 5.11, 12.44], [-7.66, 2.55, 13.35], [-7.66, 5.11, 13.35], [-5.11, -1.28, 14.25], [-7.66, 3.83, 14.25], [-6.38, 3.83, 15.15], [-8.94, 3.83, 15.15], [-8.94, 5.11, 16.05], [-6.38, 5.11, 16.05], [-7.66, 2.56, 16.97], [-7.66, 5.09, 16.97], [-5.1, -1.28, 17.86], [-7.67, 3.82, 17.9], [-6.37, 3.84, 18.81], [-8.96, 3.82, 18.81], [-8.9, 5.11, 19.71], [-6.39, 5.11, 19.68], [-7.58, 5.26, 20.45], [-0.0, 0.0, 6.65], [-7.66, 1.29, 7.03], [-7.66, -1.28, 7.03], [-1.28, 3.83, 7.93], [-1.28, 1.28, 7.93], [-1.26, 2.55, 8.84], [-6.4, -0.0, 8.84], [-10.21, 5.11, 9.75], [-7.66, 0.0, 9.75], [-7.66, 1.28, 10.64], [-7.66, -1.28, 10.64], [-1.28, 3.83, 11.54], [-1.28, 1.28, 11.54], [-1.28, 2.55, 12.44], [-6.38, 0.0, 12.44], [-7.66, -2.55, 13.35], [-7.66, 0.0, 13.35], [-7.66, 1.28, 14.25], [-7.66, -1.28, 14.25], [-6.38, -1.28, 15.15], [-1.28, 1.28, 15.15], [-1.28, 2.55, 16.05], [-6.38, 0.0, 16.05], [-10.21, 5.1, 16.96], [-7.66, 0.0, 16.96], [-7.66, 1.29, 17.87], [-7.65, -1.28, 17.87], [-6.37, -1.28, 18.74], [-1.26, 1.25, 18.78], [-1.21, 2.54, 19.63], [-6.36, 0.02, 19.64], [-7.64, -0.06, 20.4], [-2.56, 2.55, 6.65], [-2.55, 6.39, 7.03], [-2.55, 3.82, 7.03], [-3.83, 6.38, 7.93], [-3.83, 3.83, 7.93], [-3.82, 5.11, 8.84], [-8.95, 2.55, 8.84], [-2.55, 2.55, 9.75], [-2.55, 5.11, 9.75], [-2.55, 6.38, 10.64], [-2.55, 3.83, 10.64], [-3.83, 6.38, 11.54], [-3.83, 3.83, 11.54], [-3.83, 5.11, 12.44], [-8.94, 2.55, 12.44], [-2.55, 2.55, 13.35], [-2.55, 5.11, 13.35], [-2.55, 6.38, 14.25], [-2.55, 3.83, 14.25], [-1.28, 3.83, 15.15], [-3.83, 3.83, 15.15], [-3.83, 5.11, 16.05], [-8.94, 2.55, 16.05], [-2.54, 2.56, 16.95], [-2.55, 5.11, 16.95], [-2.56, 6.4, 17.85], [-2.54, 3.82, 17.84], [-8.94, 1.29, 18.79], [-3.84, 3.85, 18.72], [-3.85, 5.09, 19.54], [-9.06, 2.56, 19.72], [-2.71, 5.09, 20.35], [-5.11, 5.11, 6.65], [-2.55, 1.29, 7.03], [-5.11, 6.38, 7.03], [-3.83, 1.28, 7.93], [-3.83, -1.28, 7.93], [-3.82, -0.0, 8.84], [-1.29, -0.0, 8.84], [-5.11, 5.11, 9.75], [-2.55, 0.0, 9.75], [-2.55, 1.28, 10.64], [-5.11, 6.38, 10.64], [-3.83, 1.28, 11.54], [-3.83, -1.28, 11.54], [-3.83, 0.0, 12.44], [-1.28, 0.0, 12.44], [-5.11, 5.11, 13.35], [-2.55, 0.0, 13.35], [-2.55, 1.28, 14.25], [-5.11, 6.38, 14.25], [-3.83, 6.38, 15.15], [-3.83, -1.28, 15.15], [-3.83, 0.0, 16.05], [-1.28, 0.0, 16.05], [-5.11, 5.1, 16.95], [-2.55, -0.01, 16.95], [-2.54, 1.27, 17.86], [-5.12, 6.38, 17.83], [-3.87, 6.36, 18.75], [-6.35, 6.35, 18.77], [-3.83, 0.0, 19.67], [-1.37, -0.05, 19.67], [-2.56, 0.18, 20.46], [-4.22, 5.53, 31.77], [-7.76, 3.38, 31.77], [-5.79, 4.05, 31.56], [-2.24, 6.18, 31.56], [-1.89, -0.05, 31.26], [-7.97, 5.41, 31.26], [-5.91, 6.08, 31.32], [-7.5, -1.91, 31.32], [-6.45, 4.87, 29.93], [-2.28, 5.12, 29.93], [-7.95, 3.28, 29.75], [-4.43, 5.49, 29.75], [-4.04, -0.78, 29.35], [-2.46, 7.26, 29.35], [-8.09, 5.34, 29.25], [-2.03, -0.07, 29.25], [-8.66, 4.11, 28.0], [-4.5, 4.4, 28.01], [-2.48, 5.11, 27.87], [-6.62, 4.76, 27.87], [-6.27, -1.51, 27.46], [-4.68, 6.51, 27.46], [-2.63, 7.16, 27.31], [-4.23, -0.8, 27.31], [-3.24, 5.91, 26.1], [-6.74, 3.66, 26.09], [-4.7, 4.37, 25.94], [-8.84, 4.01, 25.94], [-0.88, 0.27, 25.54], [-6.91, 5.74, 25.54], [-4.87, 6.41, 25.36], [-6.48, -1.58, 25.38], [-5.45, 5.19, 24.13], [-9.0, 2.94, 24.14], [-6.95, 3.6, 24.02], [-3.42, 5.84, 23.94], [-3.12, -0.45, 23.59], [-9.22, 4.98, 23.61], [-7.06, 5.61, 23.49], [-1.11, 0.24, 23.43], [-7.73, 4.34, 22.23], [-3.53, 4.71, 22.14], [-9.16, 2.69, 21.89], [-5.67, 5.01, 21.95], [-5.44, -1.28, 21.99], [-3.63, 6.93, 21.65], [-7.04, -2.39, 21.05], [-5.09, -0.04, 20.52], [-2.94, 1.7, 31.77], [-6.48, -0.45, 31.77], [-4.51, 0.22, 31.56], [-0.97, 2.35, 31.56], [-3.17, 3.78, 31.26], [-6.69, 1.58, 31.26], [-4.63, 2.25, 31.32], [-8.78, 1.92, 31.32], [-5.17, 1.04, 29.93], [-1.0, 1.29, 29.93], [-6.67, -0.55, 29.75], [-3.15, 1.66, 29.75], [-5.31, 3.05, 29.35], [-1.19, 3.43, 29.35], [-6.82, 1.51, 29.25], [-3.31, 3.76, 29.25], [-7.39, 0.28, 28.0], [-3.23, 0.57, 28.01], [-1.2, 1.28, 27.87], [-5.34, 0.93, 27.87], [-7.54, 2.32, 27.46], [-3.4, 2.68, 27.46], [-1.35, 3.33, 27.31], [-5.51, 3.03, 27.31], [-1.96, 2.08, 26.1], [-5.46, -0.17, 26.09], [-3.43, 0.54, 25.94], [-7.57, 0.18, 25.94], [-2.16, 4.11, 25.51], [-5.66, 1.94, 25.57], [-3.59, 2.56, 25.42], [-7.79, 2.3, 25.42], [-4.2, 1.33, 24.22], [-7.74, -0.94, 24.23], [-5.66, -0.17, 24.1], [-2.18, 2.0, 23.92], [-4.3, 3.43, 23.71], [-7.92, 1.19, 23.72], [-5.87, 1.88, 23.54], [-2.32, 4.1, 23.43], [-6.43, 0.58, 22.38], [-2.36, 0.79, 22.14], [-7.89, -0.9, 22.16], [-4.55, 1.31, 22.16], [-6.68, 2.62, 21.69], [-2.51, 2.51, 21.09], [-8.03, 1.07, 21.8], [-4.65, 3.3, 21.88]], "largest_force_eV_per_A": 0.221}, "notes_on_the_results": {"warnings": ["BN's bare levels, and so the dipole, are those of its partly filled plane, and may be far from a real surface's. So may the line-up, where the crystals hardly bond.", "The joined cell has rearranged, moving an atom of B in CoB by 2.1 Å, and another search could end elsewhere."]}, "run_times": ["structure search with the learned potential PET-MAD and D3 (256 atoms): 1,258 s on 16 vCPUs (AMD EPYC).", "r²SCAN+rVV10 potentials and edges of a bulk crystal in our DFT code (2 atoms): 5 s on 16 vCPUs (AMD EPYC).", "HSE06 band edges of a bulk crystal in our DFT code (2 atoms): 6 s on 16 vCPUs (AMD EPYC).", "r²SCAN+rVV10 relaxation of a slab in our DFT code, 5 runs (96 to 256 atoms): 119 to 1,335 s each on 16 vCPUs (AMD EPYC).", "r²SCAN+rVV10 single point of a slab in our DFT code, 5 runs (96 to 256 atoms): 92 to 389 s each on 16 vCPUs (AMD EPYC, Intel Xeon)."]}